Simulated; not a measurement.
{"reaction": "CoH(PF3)3 + HI → CoH2I(PF3)3", "what": "Oxidative addition in the gas: the metal inserts into the I–H bond of HI.", "about": "One reaction of two uncharged molecules in the gas. The first is a precursor for atomic layer or chemical vapour deposition, a fragment of one or the product of its earlier exchanges, and the other a co-reactant, etchant, by-product or radical that it may meet. Such reactions run where doses overlap, and are only analogues of those on a surface. The reaction was listed by rule, so the same pair may react faster in another way, and its molecules may never have been made. Each is taken as a monomer, though some, such as BH3 and many of Al's, dimerise. Formulas show which atoms are joined, and no multiple bonds.", "method": {"program": "PySCF 2.15.1, in Gaussian basis sets with density fitting. Elements beyond Kr have scalar-relativistic core potentials, and lighter ones no relativity.", "search": "The learned potential OrbMol-v2 searched each molecule's shapes, conformers and spins. It sought the path from random guesses with the bonds half made, and by drawing the free molecules together, and followed each saddle down on both sides. Isomers of one complex are taken to interconvert freely.", "structures": "The lowest few forms of each molecule and the lowest path's saddles were relaxed in ωB97X-D3(BJ), in def2-TZVP with def2-SVP on C and H. So were that path's intermediates, and the reactants' complex and the deepest one where the potential binds them by over 34 kJ/mol, in one whole spin. That functional also gave the harmonic vibrations (by finite differences), the dipoles, the Mayer bond orders and the Hirshfeld charges, whose free atoms are spherical, spin-restricted Hartree–Fock ones.", "energies": "Single points on those structures in def2-TZVPD, with no counterpoise correction. ωB97M-V is the main method, and each molecule has the spin that is lowest in it. Open shells are unrestricted, and so is a singlet saddle, pair's complex or molecule with a partly filled d shell, where ωB97X-D3(BJ) finds that lower. Those states were tested for stability only in that functional, from which the others start. The d⁰ molecules of Cr, Ru and Os were tested too, unless a doubt says otherwise, but are taken as open shells only where all four functionals prefer that by 8 kJ/mol or more, since exact exchange favours it. Other singlet molecules are restricted and untested. r²SCAN has no exact exchange, and usually puts barriers too low. Spin–orbit coupling is left out, but for the levels of free O, OH and halogen atoms, which are from separate first-order PBE0 runs in our DFT code.", "thermal_terms": "Ideal gases at 1 bar, of rigid rotors with unscaled harmonic vibrations, each in one conformer. The entropy of modes under about 100 cm⁻¹ is damped by Grimme's formula. All the methods share these terms.", "rates": "Transition-state theory from the free reactants over each saddle, with Eckart's tunnelling. That is in series with their meeting, as hard spheres 5 Å across, and with the products' parting, by detailed balance with such a meeting (or for a single product, with its falling apart at kT/h). They're forward rates, in the limit of high pressure, with any complex in a steady state. An error of 10 kJ/mol changes one eightfold at 300 °C. The shared entropies' error can be tenfold too, and isn't in the spread."}, "known_errors": ["Against measurements on small molecules, ωB97M-V missed three of our five marks. Its reaction enthalpies are off by 7 kJ/mol on average (8%) in 27 cases with no transition metal, which passed, and by 20 (24%) in 14 with one, which missed. Its 16 rates of abstraction are off threefold on average, which passed. Its 12 other rates are off twentyfold, and their changes between like cases by 106%, which missed. The worst are its only two of transition metals: Ti(NMe2)4 with NH3 is ten million times too slow, for no known reason, and Fe(CO)4 with H2, which changes spin, 20,000 times too fast. Its 20 activation energies are off by 7 kJ/mol (42%), which missed. In that order CCSD(T), which lacks that Ti case, is off by 6%, 16%, elevenfold, eightfold and 21%. Four more cases have no calculated rate. Nearly all the rates are of silanes and germanes, and none is of Mo, W, Ru, Rh or Ir, nor of an exchange between centres, a silylation, an addition to an oxo or a transfer of O.", "In 47 random cases with a rate, most of them small, a separate search from other random starts gave one over ten times higher in 1 (2%), by 300,000 times, and over ten times lower in 2.", "DFT refines only the potential's lowest saddle for a stage, unless that fails. "], "molecules": {"CoH(PF3)3": {"spin": "singlet", "other_spins_over_it_kJ_mol": {"triplet": {"ωB97M-V": 20.7, "PW6B95-D3(BJ)": 20.4, "PBE0-D3(BJ)": 16.3, "r²SCAN-D4": 40.8}}, "charges_e": ["Co -0.18"], "dipole_D": 1.08, "symmetry_number": 1}, "HI": {"spin": "singlet", "reacting_bonds": ["I–H 1.61 Å, order 0.99"], "charges_e": ["I -0.06"], "dipole_D": 0.51, "symmetry_number": 1}, "CoH2I(PF3)3": {"spin": "singlet", "reacting_bonds": ["Co–I 2.54 Å, order 0.81", "Co–H 1.45 Å, order 0.78"], "charges_e": ["Co -0.21"], "dipole_D": 2.54, "symmetry_number": 1}}, "the_parted_bond_in_the_product": "I–H 3.98 Å, order 0.05", "reaction_enthalpy_at_298_K_kJ_mol": {"ωB97M-V": -148.1, "PW6B95-D3(BJ)": -140.1, "PBE0-D3(BJ)": -149.2, "r²SCAN-D4": -156.9, "range": "16.8 kJ/mol, 11% of their mean size", "signs": "agree"}, "of_which_zero_point_kJ_mol": 13.9, "reaction_entropy_at_298_K_J_mol_K": -170.6, "ωB97M-V_reaction_free_energy_at_1_bar_kJ_mol": {"100 °C": -84.1, "200 °C": -66.5, "300 °C": -48.9, "400 °C": -31.3}, "paths": [{"whole_spin": "singlet", "tries": 128, "path": "The lowest found. A lower one may exist.", "stages": [{"no_barrier": "On the potential the free reactants can fall together with no barrier into an intermediate, which in DFT relaxes on to a form of the product. ωB97X-D3(BJ) single points at 23 places on that approach, from +6 to -99 kJ/mol over those molecules in their lowest spins, show none over 4 kJ/mol, though one between two of them wouldn't show, and that functional and basis tend to bind more than ωB97M-V does."}], "lowest_complexes_found": [{"what": "the reactants' complex", "enthalpy_over_the_free_reactants_at_298_K_kJ_mol": {"ωB97M-V": -76.9, "PW6B95-D3(BJ)": -74.5, "PBE0-D3(BJ)": -83.3, "r²SCAN-D4": -85.8, "range": "11.3 kJ/mol, 14% of their mean size", "signs": "agree"}, "entropy_at_298_K_J_mol_K": -142.2, "parting": ["I–H 1.61 Å, order 0.95"], "forming": ["Co–I 2.52 Å, order 0.59", "Co–H 3.28 Å, order 0.00"], "charge_on_the_first_reactants_atoms_e": -0.25}]}], "rates": {"no_saddle": "The methods enter only by the reaction's free energy, so their agreement says nothing of the rate's error.", "°C": [100, 200, 300, 400], "log10_rate_constant_cm3_per_molecule_and_s": {"hard spheres": [-9.6, -9.6, -9.5, -9.5]}, "ωB97M-V_log10_chance_per_collision": [0.0, 0.0, 0.0, 0.0], "ωB97M-V_limited_at_300_°C_by": "the reactants' meeting, so this is only a ceiling, and the need to line up can make the real rate far lower"}, "doubts": ["A single product has to lose its energy in collisions, so at a reactor's low pressure the rate can be far lower, or the product may fall apart in another way.", "Some of these results are doubtful; see the notes after them."], "notes_on_the_results": {"doubts": ["The product's values are for its lowest isomer, whose new ligands are 178° apart. The path may end in a higher isomer that has them side by side, and no way between the two was sought."]}, "run_times": ["search over shapes, conformers and spins, with the learned potential OrbMol-v2, 3 runs (2 to 16 atoms): 7 to 47 s each on 4 vCPUs (AMD EPYC, Intel Xeon).", "ωB97X-D3(BJ) relaxations and vibrations, and single points in four functionals, in PySCF, 2 runs (14 to 16 atoms): 4,094 to 5,688 s each on 32 vCPUs (AMD EPYC).", "ωB97X-D3(BJ) relaxations and vibrations, and single points in four functionals, in PySCF (2 atoms): 11 s on 4 vCPUs (AMD EPYC).", "search for a reaction's path, with the learned potential OrbMol-v2, 2 runs (16 atoms): 280 to 314 s each on 16 vCPUs (AMD EPYC).", "ωB97X-D3(BJ) single points along a path, in PySCF (16 atoms): 2,481 s on 32 vCPUs (AMD EPYC).", "ωB97X-D3(BJ) saddle search and vibrations, and single points in four functionals, in PySCF (16 atoms): 25,571 s on 32 vCPUs (AMD EPYC).", "ωB97X-V saddle search and vibrations, and single points in four functionals, in PySCF (16 atoms): 46,850 s on 32 vCPUs (AMD EPYC).", "ωB97X-D3(BJ) relaxation of a complex, its vibrations, and single points in four functionals, in PySCF, 2 runs (16 atoms): 4,371 to 5,270 s each on 32 vCPUs (AMD EPYC)."]}